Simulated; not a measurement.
{"material": "Imm2 Cu₂GeTe₃(101) on Fd-3m Ge(111)", "family": "metals on semiconductors and insulators", "design": {"substrate": "Ge", "film": "Cu2GeTe3", "fit": 1}, "method": "One abrupt interface between two stoichiometric slabs in vacuum, at 0 K, with the film strained to the substrate. Indices are on the axes of each space group's standard setting. Each crystal was relaxed beforehand in r²SCAN+rVV10 in VASP. The learned potential PET-MAD ranked its faces and endings, and with D3 chose the arrangement, and but for magnetic metals and some other magnets set the film's thinning and inner displacements and each slab's far face, which DFT holds as they are. r²SCAN+rVV10 in our DFT code (PAW, 480 eV, dipole correction) relaxed up to 6 Å on each side of the interface, and the same atoms of each slab alone, for up to three pairs of endings. The values are those of the pair with the highest work of separation less the cost of its two cuts, which is the potential's less what the bare slabs gain in DFT. Band edges are those of the unstrained bulk crystals in HSE06, plus any spin–orbit shift from r²SCAN in VASP, lined up by the atoms' potentials in each slab's middle, and followed to the interface along any field there.", "check_against_measurements": {"summary": "The barriers were compared with published measurements on 249 pairs, whatever face was measured and with a pair's two barriers related by its measured gap, and were 0.45 eV off for electrons and 0.53 for holes (root mean square), with the largest misses on wide gaps. Their differences between two substrates under one metal beat predicting none, though for electrons only narrowly without the gaps of over 5 eV, but those between two metals on one substrate didn't: they were 0.44 eV off against 0.38, though 70% of those measured at 0.2 eV or more had the right sign. The works were compared with those of 62 pairs, mostly from liquid drops on ceramics or glass and then raised by 28% (the median by which the solid metals' calculated surface energies exceed their liquids' measured surface tensions), and were 0.76 J/m² too high on average, most of all on nitrides, SiC and diamond, and their differences were worse than predicting none (1.04 against 0.54 J/m²). The dipole is unchecked. Where two metals' barriers were calculated to differ by 0.65 eV or more, the measured difference was typically a third of that, so a ranking of metals is the calculation's, and may not hold in real contacts. The 25 electron barriers that were calculated at 0.6 eV or less, with 1.5 eV or more for holes, were 0.5 eV too low on average. About a fifth of the library was added after this comparison: most of its magnets, ordered alloys and semimetals, every crystal of over 24 atoms, and those with Pr, Nd or a noble gas. Eleven electron barriers with those metals, seven of them Cr's, were then 0.77 eV off, or 0.43 without Cr on BN, which was 2.2 eV too low. Three more were stopped unfinished.", "properties": {"electron barrier": {"bar": "missed, with an error in a change of substrate of 0.63 eV, against a bar of 0.40 and 1.31 for predicting no change", "least_change_taken_as_resolved": "0.65 eV"}, "hole barrier": {"bar": "missed, with an error in a change of substrate of 0.80 eV, against a bar of 0.40 and 1.71 for predicting no change", "least_change_taken_as_resolved": "0.8 eV"}}, "failed": {"a barrier's change between two metals on one substrate": "an error of 0.44 eV, against a bar of 0.40 and 0.38 for predicting no change", "work of separation": "an error in a change of 1.04 J/m², against a bar of 0.45 and 0.54 for predicting no change"}}, "known_limit": "Against measurements of liquid metals on crystals with a gap, this method's works of separation did worse than predicting no change. They are those of ideal, clean faces, and can be many times the measured ones, above all on diamond, SiC and nitrides. Our DFT code often warns that a k-mesh, which is shifted off Γ, lacks the crystal's symmetry. For 107 bulk crystals with that warning, the HSE06 gaps were within 0.1 eV of VASP's. Its effect on the slabs is untested.", "warnings": ["Nothing tests how far the two crystals would react in time, or whether this interface could be grown. Other faces, endings or oxygen contents can give very different values."], "caution": "Some of these results are doubtful; see the notes after them.", "substrate": {"formula": "Ge", "space_group": "Fd-3m", "lattice_lengths_A": [5.658, 5.658, 5.658], "face": "(111)", "cells_in_the_ending": 1, "outer_planes_before_relaxing": "Ge, Ge at 0.8 Å", "hse06_gap_eV": 0.67, "r2scan_rvv10_gap_without_spin_orbit_coupling_eV": 0.44, "spin_orbit_coupling_included": true, "bare_ionisation_energy_eV": 5.11, "bare_electron_affinity_eV": 4.44}, "film": {"formula": "Cu2GeTe3", "space_group": "Imm2", "lattice_lengths_A": [4.28, 12.592, 5.886], "face": "(101)", "cells_in_the_ending": 1, "outer_planes_before_relaxing": "Cu₂Ge, Te₃ at 0.9 Å", "on_the_relaxed_bare_face": "each element's outermost atom lies at a depth of 0.0 Å for Ge, 1.1 Å for Cu and 1.5 Å for Te", "note": "The lattice lengths are the unstrained crystal's, and the bare levels the strained film's.", "bare_work_function_eV": 4.36}, "fit": "1 cell of Cu₂GeTe₃(101) on 3 of Ge(111), with [1-1-1] along [1-21], in 41.6 Å² and 69 atoms; the film is strained by −4.7% and −4.8% in the plane and +3.9% along its normal", "values": {"electron_barrier_eV": 0.77, "hole_barrier_eV": -0.1, "work_of_separation_J_per_m2": 1.8, "shortest_distance_across_A": 2.32, "interface_dipole_eV": -0.86}, "standard_errors": {"electron_barrier_eV": 0.2, "hole_barrier_eV": 0.2, "interface_dipole_eV": 0.2}, "definitions": {"electron_barrier_eV": "The substrate's conduction edge less the Fermi level.", "hole_barrier_eV": "The Fermi level less the substrate's valence edge.", "work_of_separation_J_per_m2": "The energy to part the interface into two relaxed slabs, with the film still strained.", "shortest_distance_across_A": "The shortest distance between an atom of the substrate and one of the film.", "interface_dipole_eV": "How far joining raises the film's levels against the substrate's, from where a common vacuum level puts them.", "standard_errors": "Rough allowances for tied endings, a field in a slab, charge in r²SCAN's bands or a semimetal's gap on the k-mesh. They aren't statistical, and leave out the method's own error."}, "search": ["the learned potential PET-MAD, with D3's dispersion, relaxed 32 placings, and has a work of separation of 1.71 J/m² for this one", "Ge ends, before relaxing and in one cell of its face, in Ge, Ge at 0.8 Å", "Cu₂GeTe₃ ends, before relaxing and in one cell of its face, in Cu₂Ge, Te₃ at 0.9 Å", "the far face of Ge, away from the interface, is capped with hydrogen, which the count of atoms includes"], "other_endings": [], "bonding": "shortest distance across 2.32 Å (Cu–Ge, the film's atom first); contacts within 1.17 times their covalent radii and 0.7 Å of both atoms' shortest: Cu–Ge 4.8 per nm² at 2.32 Å, Ge–Ge 2.4 per nm² at 2.49 Å", "structure": {"cell_A": [[0.0, 6.93, 0.0], [-6.001, -3.465, 0.0], [0.0, 0.0, 50.4]], "symbols": "Ge Ge Ge Ge Ge Ge Ge Ge Ge Ge Ge Ge Ge Ge H Ge Ge Ge Ge Ge Ge Ge Ge Ge Ge Ge Ge Ge Ge H Ge Ge Ge Ge Ge Ge Ge Ge Ge Ge Ge Ge Ge Ge H Te Te Te Ge Cu Cu Te Te Te Ge Cu Cu Te Te Te Ge Cu Cu Te Te Te Ge Cu Cu", "substrate_atoms": 45, "positions_from_the_learned_potential_A": [[-1.99, 1.16, 8.65], [-3.99, 2.31, 9.43], [-3.99, 2.31, 11.88], [-3.99, 0.0, 12.7], [-4.0, 0.0, 15.15], [-2.0, 1.15, 15.96], [-2.0, 1.15, 18.41], [-4.0, 2.31, 19.23], [-4.0, 2.31, 21.68], [-4.0, 0.0, 22.5], [-4.01, -0.01, 24.95], [-2.01, 1.16, 25.78], [-1.97, 1.13, 28.23], [-4.02, 2.31, 28.95], [-1.99, 1.16, 7.11], [-3.99, 4.62, 8.65], [-5.99, -1.15, 9.43], [-5.99, -1.15, 11.88], [-5.99, 3.47, 12.7], [0.0, 0.0, 15.15], [-4.0, -2.31, 15.96], [-4.0, -2.31, 18.41], [-6.0, -1.15, 19.23], [-6.0, -1.15, 21.68], [0.0, 0.0, 22.5], [-0.01, 0.0, 24.95], [-4.01, 4.61, 25.79], [-4.01, -2.25, 28.24], [-0.01, 2.3, 29.16], [-3.99, 4.62, 7.11], [-5.99, 1.16, 8.65], [-1.99, 5.78, 9.43], [-1.99, 5.78, 11.88], [-1.99, 3.47, 12.7], [-2.0, 3.46, 15.15], [-0.0, 4.62, 15.96], [-0.0, 4.62, 18.41], [-2.0, 5.77, 19.23], [-2.0, 5.77, 21.68], [-2.0, 3.46, 22.5], [-2.0, 3.47, 24.95], [-0.0, 4.62, 25.79], [-0.06, 4.59, 28.24], [-2.0, -1.15, 29.16], [-5.99, 1.16, 7.11], [-4.14, -0.01, 43.28], [-2.06, 3.58, 43.28], [-0.17, 0.09, 43.29], [-4.11, 2.37, 42.37], [-0.14, 2.36, 42.19], [-2.12, -1.07, 42.2], [-2.13, -1.2, 39.67], [-0.04, 2.42, 39.66], [-4.18, 2.4, 39.61], [-2.06, 1.18, 38.74], [-4.13, -2.24, 38.58], [-0.15, 4.68, 38.6], [-0.09, 4.56, 36.09], [-4.0, -2.21, 36.09], [-2.14, 1.23, 36.03], [-0.0, 6.92, 35.14], [-2.1, 3.52, 35.0], [-4.1, 0.05, 35.01], [-4.04, -0.03, 32.51], [-2.0, 3.5, 32.51], [-0.11, 0.06, 32.43], [-4.0, 2.3, 31.43], [-0.04, 2.36, 31.47], [-2.07, -1.16, 31.47]], "relaxed_positions_A": [[-1.99, 1.16, 8.65], [-3.99, 2.31, 9.43], [-3.99, 2.31, 11.88], [-3.99, 0.0, 12.7], [-4.0, 0.0, 15.15], [-2.0, 1.15, 15.96], [-2.0, 1.15, 18.41], [-4.0, 2.31, 19.23], [-4.0, 2.31, 21.68], [-4.0, 0.0, 22.5], [-4.01, -0.0, 24.95], [-2.01, 1.16, 25.77], [-1.97, 1.13, 28.23], [-4.02, 2.32, 28.93], [-1.99, 1.16, 7.11], [-3.99, 4.62, 8.65], [-5.99, -1.15, 9.43], [-5.99, -1.15, 11.88], [-5.99, 3.47, 12.7], [0.0, 0.0, 15.15], [-4.0, -2.31, 15.96], [-4.0, -2.31, 18.41], [-6.0, -1.15, 19.23], [-6.0, -1.15, 21.68], [0.0, 0.0, 22.5], [-0.01, 0.0, 24.95], [-4.01, 4.62, 25.77], [-4.01, -2.25, 28.24], [-0.02, 2.31, 29.14], [-3.99, 4.62, 7.11], [-5.99, 1.16, 8.65], [-1.99, 5.78, 9.43], [-1.99, 5.78, 11.88], [-1.99, 3.47, 12.7], [-2.0, 3.46, 15.15], [0.0, 4.62, 15.96], [0.0, 4.62, 18.41], [-2.0, 5.77, 19.23], [-2.0, 5.77, 21.68], [-2.0, 3.46, 22.5], [-2.0, 3.47, 24.95], [-0.01, 4.62, 25.77], [-0.06, 4.59, 28.24], [-2.01, -1.15, 29.14], [-5.99, 1.16, 7.11], [-4.1, -0.04, 43.27], [-2.01, 3.56, 43.26], [-0.13, 0.07, 43.28], [-4.06, 2.35, 42.35], [-0.09, 2.34, 42.18], [-2.08, -1.09, 42.19], [-2.09, -1.22, 39.66], [0.01, 2.4, 39.65], [-4.14, 2.38, 39.6], [-2.01, 1.15, 38.72], [-4.09, -2.26, 38.57], [-0.1, 4.66, 38.58], [-0.08, 4.54, 36.08], [-3.98, -2.21, 36.07], [-2.13, 1.22, 35.99], [0.01, 6.91, 35.11], [-2.08, 3.52, 35.0], [-4.09, 0.04, 35.0], [-4.04, -0.04, 32.5], [-1.99, 3.51, 32.5], [-0.12, 0.06, 32.39], [-4.0, 2.3, 31.42], [-0.03, 2.37, 31.46], [-2.07, -1.16, 31.46]], "largest_force_eV_per_A": 0.031}, "notes_on_the_results": {"warnings": ["Alone, the slab of Ge has states deep in its gap, as a face that isn't fully reconstructed does. Its bare levels, the dipole and the work may therefore be far from a real surface's, and so may the line-up where the crystals hardly bond.", "The Fermi level has reached r²SCAN's own valence band, whose carriers hold it back, so the barriers are less sure. The edges are read just behind the relaxed atoms.", "A negative barrier's size isn't reliable, since the edges were corrected after the charge had settled, and the k-mesh misses the band's extremum. It means that there is little or no barrier, and that the other is about the gap."]}, "run_times": ["structure search with the learned potential PET-MAD and D3 (69 atoms): 159 s on 16 vCPUs (Intel Xeon).", "r²SCAN+rVV10 potentials and edges of a bulk crystal in our DFT code (2 atoms): 3 s on 16 vCPUs (AMD EPYC).", "HSE06 band edges of a bulk crystal in our DFT code (2 atoms): 4 s on 16 vCPUs (AMD EPYC).", "r²SCAN+rVV10 relaxation of a slab in our DFT code, 3 runs (24 to 69 atoms): 58 to 164 s each on 16 vCPUs (AMD EPYC, Intel Xeon).", "r²SCAN+rVV10 single point of a slab in our DFT code, 3 runs (24 to 69 atoms): 38 to 298 s each on 16 vCPUs (Intel Xeon)."]}